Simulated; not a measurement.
{"formula": "K5Hf2F13", "space_group": "C2/m", "property": "Bader charges", "method": {"name": "r²SCAN, with Bader's analysis of the density", "program": "our DFT code", "known_error": "In our tests on over 100 crystals, our DFT code's and VASP's mean charges of an element differed by 0.01 e in the median, and by about 0.3 e at most, in perchlorates, where our DFT code's match a calculation with all the electrons."}, "notes": ["A Bader charge is not an oxidation state: in a salt it's usually smaller, and in an alloy it also counts how the atoms share the space.", "Our own script averages the atoms' charges, and gives any maximum of the density on a bond between two like atoms of a non-metal or metalloid to those atoms.", "The values leave out spin–orbit coupling.", "The remaining notes are on the crystal's structure and ground state.", "The gap of a halide in r²SCAN is typically 25 to 35% too narrow, by our tests."], "values": {"mean_charges_e": {"K": 0.9, "Hf": 2.91, "F": -0.8}, "mean_basin_volumes_Å3": {"K": 19.1, "Hf": 9.7, "F": 15.9}}, "structure": {"cell": {"a": 12.491, "b": 6.077, "c": 8.946, "beta": 97.6}, "sites": [["K", "2a", 0, 0, 0], ["K", "4i", 0.1553, 0, 0.4281], ["K", "4i", 0.2786, 0, 0.8421], ["Hf", "4i", 0.4268, 0, 0.2644], ["F", "2d", 0, 0.5, 0.5], ["F", "8j", 0.0505, 0.2834, 0.2532], ["F", "8j", 0.1322, 0.2968, 0.9106], ["F", "8j", 0.1713, 0.285, 0.6409]], "relaxed_in": "r²SCAN", "starting_structure": "a guess, made by putting other elements into another crystal's structure, and relaxing or resizing it with learned potentials"}, "ground_state": {"method": "r²SCAN", "program": "our DFT code", "energy_above_hull_meV_per_atom": 1, "magnetic_order": "none"}, "notes_on_the_results": {"notes": ["The basins leave out 4% of the cell, where the density is under 0.001 electrons per bohr³."]}, "run_times": {"this_property": ["Our DFT code, r²SCAN single point with Bader charges (20 atoms, 120 k-points): 7 s on 16 vCPUs (AMD EPYC)."]}}